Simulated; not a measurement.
{"formula": "CsMnP2S7", "space_group": "C2", "property": "plasma frequency and Fermi velocity", "method": {"name": "r²SCAN+rVV10", "program": "The DFT code and BoltzTraP2 26.3.1", "known_error": "In our tests on 28 metals, its plasma frequencies missed the measured ones by 13% in the median and were mostly too high, most of all in the magnets Fe and FeSn, at 1.7 and 2.6 times the measured."}, "notes": ["BoltzTraP2 interpolated the bands from 576 irreducible k-points. The sums over the Fermi surface are at 300 K, without spin–orbit coupling. The plasma frequency is Drude's, unscreened. All electrons are taken to have one mean free path λ, which isn't calculated. Correlations that make electrons heavier are left out.", "These are the figures of the magnetic order that is given, and can change much with that order.", "The remaining notes are on the crystal's structure and ground state.", "r²SCAN+rVV10 can give a metal moments that are too large, or that the real one lacks, and can choose the wrong order."], "caution": "Some of these results are doubtful; see the notes after them.", "values": {"plasma_frequency_eV": 0.55, "rms_fermi_velocity_1e5_m_per_s": 1.59, "resistivity_times_mean_free_path_1e-16_ohm_m2": 275, "lowest_plasma_frequency_eV": 0.19, "highest_plasma_frequency_eV": 0.66, "resistivity_times_mean_free_path_along_best_axis_1e-16_ohm_m2": 193, "resistivity_times_mean_free_path_along_worst_axis_1e-16_ohm_m2": null, "spin_polarisation_of_current_percent": 100}, "structure": {"cell": {"a": 8.637, "b": 9.65, "c": 6.642, "beta": 97.4}, "sites": [["Cs", "2a", 0, 0, 0], ["Mn", "2b", 0, 0.406, 0.5], ["P", "4c", 0.1978, 0.7578, 0.5751], ["S", "2b", 0, 0.8919, 0.5], ["S", "4c", 0.1366, 0.592, 0.7271], ["S", "4c", 0.1569, 0.3812, 0.2355], ["S", "4c", 0.1926, 0.2352, 0.6723]], "relaxed_in": "r²SCAN+rVV10", "starting_structure": "a guess, made by putting other elements into another crystal's structure, and relaxing or resizing it with learned potentials"}, "ground_state": {"method": "r²SCAN+rVV10", "program": "dft", "energy_above_hull_meV_per_atom": 0, "magnetic_order": "ferromagnetic", "kind_of_order_is_decided_in_this_method": false}, "notes_on_the_results": {"notes": ["The plasma frequency is 0.66 eV along b, 0.65 along a and 0.19 normal to the ab plane, with a root mean square of 0.55.", "The resistivity times λ is 193 × 10⁻¹⁶ Ω m² along b, 193 along a and 1800 normal to the ab plane, with a harmonic mean of 275. A product of over 999 isn't given as a value, since it is only rough, and the k-mesh's noise can make it far too low.", "The mean plasma frequency is 0.55 eV for the majority spin and 0.00 eV for the minority spin, which add in squares. In these sums the two spins have 0.11 and 0.00 states per eV and atom. With one relaxation time, the current's spin polarisation is 100%, in favour of the majority spin.", "A plasma frequency under 0.2 eV may be mostly the k-mesh's noise.", "In this method it has few carriers, whose number rests on a slight overlap of the bands, so these figures are only rough.", "The remaining notes are on the crystal's structure and ground state.", "The magnetic order is undecided, since the lowest states are too close to rank with confidence.", "The ground state's bands, in r²SCAN+rVV10, touch or overlap only slightly, and that functional can close a real gap."]}, "run_times": {"this_property": ["r²SCAN+rVV10 single point with band energies, 5 runs (11 atoms, 384 k-points, spin-polarised): from 29 s (bands at 226 k-points) to 85 s (bands at 576 k-points) on 16 vCPUs, summing to 4.8 min.", "BoltzTraP2, band interpolation and Boltzmann transport, 3 runs (11 atoms, 2 bands): from 3 s (89 irreducible k-points) to 3 s (576 irreducible k-points) on 4 vCPUs (AMD EPYC), summing to 9 s.", "Together these used 78 vCPU-minutes."]}}